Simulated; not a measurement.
{"subject": "Diffusion of Sb in place of Si, with one Si vacancy, along the (011) twin boundary of NiSi (MnP type)", "series": ["Vacancies, alone or with a guest, diffusing along the (011) twin boundary of NiSi (MnP type), in which the moving element changes", "Diffusion of Sb in place of Si, with one Si vacancy, along grain boundaries of NiSi (MnP type), in which the boundary changes"], "method": "Plane-wave PAW r²SCAN, at a cutoff of 480 eV, with no spin–orbit coupling, zero-point energy, tunnelling or entropy. The periodic cell has 160 sites and one defect, 8.3 Å from its images. Its size is fixed, as are the atoms at its second boundary, 14.4 Å away. The perfect crystal's cell has 96 sites, and meshes that are about as dense. A learned potential proposed the defect's forms and the hops between them, some of several atoms at once, within about 4.5 Å of the boundary. An optimiser of ours then relaxed on r²SCAN's forces the forms that might be lowest, and the forms and saddles of the lowest routes, aiming at 0.03 eV/Å, on 6 k-points and with a Gaussian smearing of 0.25 eV. Those runs had no spin. It passed by those of the host's hops that the potential, corrected by the case's DFT results, put about 0.3 eV or more under their route's top. Hops in which atoms pass from site to site in a ring round the cell, or that take an antisite about half its width from the rest of the defect, were left out. Each relaxed hop was traced from end to end, in steps that move no atom by more than about 1 Å, so a short one may have no points but its ends and its top. No frequencies were calculated. Each energy is a single point on 31 k-points, with a search for lower electronic states, extrapolated from a smearing of 0.15 eV. There the program solves a few k-points and interpolates to the rest, and the search's trials take a coarser mesh. The other methods are such single points on r²SCAN's deciding structures, on 31 k-points, scaled to their own volume of NiSi: PBEsol (360 eV, lengths × 0.9978) and RPBE (360 eV, lengths × 1.0162). Lengths, charges and moments are r²SCAN's. A route is a chain of hops that carries Sb on without end, at least partly along the named direction, and its migration barrier is its highest point over that defect's lowest form. A guest and its vacancy or extra atom travel together, within about half the cell's width, so routes on which they part are left out. Of the host's atoms only Si was sent from site to site, so forms and routes with antisites weren't sought, though any that turned up count. They could raise or lower the barrier. Each migration barrier counts from the lowest state in its own cell, so where the boundary binds the mover it can have a higher one than the crystal and still carry more.", "known_errors": "In random cases without a gap, a second search, twice as hard and on another potential, changed the easiest direction's value by 0.03 eV on average (2% of the mean value), and by over 0.1 eV in 4 of 32, and the other direction's by 0.02 eV on average (1% of the mean value), and by over 0.1 eV in 3 of 32. In tests, mostly of metals' grain boundaries, a new search in a cell of about twice the area changed the easiest direction's value by 0.15 eV on average (8% of the mean value), and by over 0.1 eV in 7 of 12, and the other direction's by 0.13 eV on average (6% of the mean value), and by over 0.1 eV in 3 of 11. One ordered boundary or interface at 0 K isn't a real one, which is more disordered and has many routes. ", "lab_check": "Too few measurements could be compared to pass or fail our migration barriers in conducting compounds. The mean error of r²SCAN was 1.56 eV for 3 loosely measured activation energies of guests in films of TiN (205% of their size, with all of ours too high). Such measurements disagree widely, and a film may have open gaps between its grains.", "clean_boundary": {"method": "r²SCAN", "crystal": "MnP type", "disorientation_deg": 62.13, "energy_J_m2": 0.279, "excess_volume_A": 0.04, "work_of_separation_J_m2": 3.16, "roomiest_hole_radius_A": 1.95, "roomiest_hole_radius_in_the_bulk_A": 1.93, "repeat_in_coincidence_cells": 1, "found_by": "A search of 854 trials on interatomic potentials, ranked by the learned PET-MAD, varied the grains' slide, the boundary's number of atoms and its repeat, at the crystal's composition. r²SCAN relaxed the lowest candidates, and this is the lowest of those that ended soundly, or the simplest that ties with it."}, "in_the_perfect_crystal": [{"defect": "Sb in place of Si, with one Si vacancy", "searched": {"PET-MAD": {"starts": 53, "forms": 22, "paths": 117}, "r²SCAN": {"forms": 5, "paths": 5, "further_tops_looked_at": 1}}, "forms": [{"form": "A", "Sb": {"neighbours_A": {"Ni": [2.39, 2.43, 2.45, 2.48, 2.52, 2.62], "Si": [2.72]}, "next_atom_beyond_those_A": 3.05, "Voronoi_volume_A3": 15.2, "from_the_nearest_Si_site_A": 0.2, "Bader_charge_e": 0.37}, "emptiest_Si_site_before_it_was_emptied": {"neighbours_A": {"Ni": [2.26, 2.31, 2.31, 2.36, 2.39, 2.39], "Si": [2.65, 2.65]}, "next_atom_beyond_those_A": 3.16, "Voronoi_volume_A3": 12.3}, "nearest_atom_to_that_site_now_A": 2.27, "Sb_to_that_A": 2.45, "over_the_lowest_form_eV": {"r²SCAN": 0.0}}, {"form": "B", "Sb": {"neighbours_A": {"Ni": [2.41, 2.43, 2.44, 2.49, 2.49, 2.5]}, "next_atom_beyond_those_A": 2.79, "Voronoi_volume_A3": 14.1, "from_the_nearest_Si_site_A": 0.05, "Bader_charge_e": 0.38}, "emptiest_Si_site_before_it_was_emptied": {"neighbours_A": {"Ni": [2.26, 2.31, 2.31, 2.36, 2.39, 2.39], "Si": [2.65, 2.65]}, "next_atom_beyond_those_A": 3.16, "Voronoi_volume_A3": 12.3}, "nearest_atom_to_that_site_now_A": 2.25, "Sb_to_that_A": 5.64, "over_the_lowest_form_eV": {"r²SCAN": 0.41}}], "main_hops": [{"hop": 1, "between_forms": ["A", "A"], "atoms_that_move_A": [["Sb", 2.26]], "Sb_at_the_top": {"neighbours_A": {"Ni": [2.3, 2.3]}, "next_atom_beyond_those_A": 2.79, "Voronoi_volume_A3": 16.0, "Bader_charge_e": 0.35}, "top_over_its_two_ends_eV": {"r²SCAN": [0.84, 0.84]}, "top_over_the_lowest_form_eV": {"r²SCAN": 0.84}}, {"hop": 2, "between_forms": ["one that isn't listed", "B"], "atoms_that_move_A": [["Si", 2.41]], "Si_at_the_top": {"neighbours_A": {"Ni": [2.14, 2.15]}, "next_atom_beyond_those_A": 2.47, "Voronoi_volume_A3": 14.3, "Bader_charge_e": 0.63}, "top_over_the_lowest_form_eV": {"r²SCAN": 1.41}}, {"hop": 3, "between_forms": ["A", "B"], "atoms_that_move_A": [["Si", 3.13]], "Si_at_the_top": {"neighbours_A": {"Ni": [2.17, 2.17, 2.19, 2.32], "Si": [2.3, 2.53]}, "next_atom_beyond_those_A": 2.89, "Voronoi_volume_A3": 13.1, "Bader_charge_e": 0.47}, "top_over_its_two_ends_eV": {"r²SCAN": [1.48, 1.07]}, "top_over_the_lowest_form_eV": {"r²SCAN": 1.48}}], "lowest_route_in_any_direction": {"hops_in_a_repeat": 14, "repeat_A": 3.35, "highest_hop": 3, "migration_barrier_eV": {"r²SCAN": 1.48, "PBEsol": 1.57, "RPBE": 1.38}}}], "at_the_boundary": [{"defect": "Sb in place of Si, with one Si vacancy", "searched": {"PET-MAD": {"starts": 89, "forms": 107, "paths": 1084}, "r²SCAN": {"forms": 19, "paths": 20, "further_tops_looked_at": 29}}, "forms": [{"form": "A", "Sb": {"height_A": 1.07, "neighbours_A": {"Ni": [2.41, 2.45, 2.5, 2.5, 2.52, 2.53], "Si": [2.72]}, "next_atom_beyond_those_A": 3.11, "Voronoi_volume_A3": 15.3, "from_the_nearest_Si_site_A": 0.18, "Bader_charge_e": 0.35}, "emptiest_Si_site_before_it_was_emptied": {"height_A": 1.96, "neighbours_A": {"Ni": [2.22, 2.24, 2.3, 2.34, 2.38, 2.52], "Si": [2.61, 2.69]}, "next_atom_beyond_those_A": 3.15, "Voronoi_volume_A3": 12.2}, "nearest_atom_to_that_site_now_A": 2.21, "Sb_to_that_A": 2.46, "over_the_lowest_form_eV": {"r²SCAN": 0.0}}, {"form": "B", "Sb": {"height_A": 1.05, "neighbours_A": {"Ni": [2.43, 2.43, 2.46, 2.52, 2.54, 2.57], "Si": [2.75, 2.77]}, "next_atom_beyond_those_A": 3.19, "Voronoi_volume_A3": 14.7, "from_the_nearest_Si_site_A": 0.18, "Bader_charge_e": 0.34}, "emptiest_Si_site_before_it_was_emptied": {"height_A": 1.96, "neighbours_A": {"Ni": [2.22, 2.24, 2.3, 2.34, 2.38, 2.52], "Si": [2.61, 2.69]}, "next_atom_beyond_those_A": 3.15, "Voronoi_volume_A3": 12.2}, "nearest_atom_to_that_site_now_A": 2.16, "Sb_to_that_A": 3.05, "over_the_lowest_form_eV": {"r²SCAN": 0.18}}, {"form": "C", "Sb": {"height_A": 0.98, "neighbours_A": {"Ni": [2.4, 2.44, 2.46, 2.5, 2.53, 2.56], "Si": [2.82, 2.82]}, "next_atom_beyond_those_A": 3.12, "Voronoi_volume_A3": 14.6, "from_the_nearest_Si_site_A": 0.11, "Bader_charge_e": 0.34}, "emptiest_Si_site_before_it_was_emptied": {"height_A": 0.95, "neighbours_A": {"Ni": [2.31, 2.32, 2.33, 2.34, 2.36, 2.38], "Si": [2.59, 2.61]}, "next_atom_beyond_those_A": 3.15, "Voronoi_volume_A3": 12.4}, "nearest_atom_to_that_site_now_A": 2.26, "Sb_to_that_A": 3.28, "over_the_lowest_form_eV": {"r²SCAN": 0.55}}, {"form": "D", "Sb": {"height_A": 1.0, "neighbours_A": {"Ni": [2.43, 2.45, 2.47, 2.47, 2.5, 2.56], "Si": [2.79, 2.84]}, "next_atom_beyond_those_A": 3.18, "Voronoi_volume_A3": 14.9, "from_the_nearest_Si_site_A": 0.33, "Bader_charge_e": 0.36}, "emptiest_Si_site_before_it_was_emptied": {"height_A": 0.95, "neighbours_A": {"Ni": [2.31, 2.32, 2.33, 2.34, 2.36, 2.38], "Si": [2.59, 2.61]}, "next_atom_beyond_those_A": 3.15, "Voronoi_volume_A3": 12.4}, "nearest_atom_to_that_site_now_A": 2.33, "Sb_to_that_A": 3.07, "over_the_lowest_form_eV": {"r²SCAN": 0.58}}, {"form": "E", "Sb": {"height_A": 0.99, "neighbours_A": {"Ni": [2.43, 2.48, 2.48, 2.5, 2.51, 2.56], "Si": [2.79, 2.83]}, "next_atom_beyond_those_A": 3.17, "Voronoi_volume_A3": 14.9, "from_the_nearest_Si_site_A": 0.23, "Bader_charge_e": 0.4}, "emptiest_Si_site_before_it_was_emptied": {"height_A": 0.95, "neighbours_A": {"Ni": [2.31, 2.32, 2.33, 2.34, 2.36, 2.38], "Si": [2.59, 2.61]}, "next_atom_beyond_those_A": 3.15, "Voronoi_volume_A3": 12.4}, "nearest_atom_to_that_site_now_A": 1.8, "Sb_to_that_A": 4.38, "host_atoms_well_off_their_sites": 1, "over_the_lowest_form_eV": {"r²SCAN": 1.42}}], "main_hops": [{"hop": 1, "between_forms": ["C", "one that isn't listed"], "atoms_that_move_A": [["Si", 2.37]], "Si_at_the_top": {"height_A": 0.38, "neighbours_A": {"Ni": [2.13, 2.16]}, "next_atom_beyond_those_A": 2.45, "Voronoi_volume_A3": 14.4, "Bader_charge_e": 0.63}, "top_over_the_lowest_form_eV": {"r²SCAN": 1.46}}, {"hop": 2, "between_forms": ["D", "C"], "atoms_that_move_A": [["Sb", 3.01]], "Sb_at_the_top": {"height_A": 1.21, "neighbours_A": {"Ni": [2.33, 2.39, 2.45, 2.48, 2.78], "Si": [2.78, 2.83, 2.85]}, "next_atom_beyond_those_A": 3.23, "Voronoi_volume_A3": 16.2, "Bader_charge_e": 0.35}, "top_over_its_two_ends_eV": {"r²SCAN": [0.87, 0.91]}, "top_over_the_lowest_form_eV": {"r²SCAN": 1.46}}, {"hop": 3, "between_forms": ["C", "one that isn't listed"], "atoms_that_move_A": [["Si", 2.52]], "Si_at_the_top": {"height_A": 1.19, "neighbours_A": {"Ni": [2.17, 2.2, 2.39, 2.64], "Si": [2.42, 2.6]}, "next_atom_beyond_those_A": 2.86, "Voronoi_volume_A3": 14.7, "Bader_charge_e": 0.56}, "top_over_the_lowest_form_eV": {"r²SCAN": 1.47}}, {"hop": 4, "between_forms": ["B", "E"], "atoms_that_move_A": [["Si", 1.78]], "Si_at_the_top": {"height_A": 0.26, "neighbours_A": {"Ni": [2.14, 2.18, 2.2, 2.28], "Si": [2.27]}, "next_atom_beyond_those_A": 2.61, "Voronoi_volume_A3": 12.6, "Bader_charge_e": 0.45}, "top_over_its_two_ends_eV": {"r²SCAN": [1.37, 0.14]}, "top_over_the_lowest_form_eV": {"r²SCAN": 1.55}}, {"hop": 5, "between_forms": ["one that isn't listed", "B"], "atoms_that_move_A": [["Si", 3.15]], "Si_at_the_top": {"height_A": 1.32, "neighbours_A": {"Ni": [2.19, 2.25, 2.25, 2.39, 2.64, 2.77], "Si": [2.38, 2.47, 2.77]}, "next_atom_beyond_those_A": 3.48, "Voronoi_volume_A3": 13.3, "Bader_charge_e": 0.45}, "top_over_the_lowest_form_eV": {"r²SCAN": 1.56}}], "lowest_route_along_[100]": {"hops_in_a_repeat": 48, "repeat_A": {"[100]": 5.11, "[01-1]": 6.5}, "highest_hop": 5, "migration_barrier_eV": {"r²SCAN": 1.56, "PBEsol": 1.65, "RPBE": 1.46}}, "lowest_route_along_[01-1]": {"hops_in_a_repeat": 48, "repeat_A": {"[100]": 5.11, "[01-1]": 6.5}, "highest_hop": 5, "migration_barrier_eV": {"r²SCAN": 1.56, "PBEsol": 1.65, "RPBE": 1.46}}}], "result": {"in the perfect crystal": {"migration_barrier_eV": {"r²SCAN": 1.48, "PBEsol": 1.57, "RPBE": 1.38}}, "along [100]": {"migration_barrier_eV": {"r²SCAN": 1.56, "PBEsol": 1.65, "RPBE": 1.46}}, "along [01-1]": {"migration_barrier_eV": {"r²SCAN": 1.56, "PBEsol": 1.65, "RPBE": 1.46}}, "segregation_energy_eV_negative_if_bound": {"r²SCAN": -0.27, "PBEsol": -0.25, "RPBE": -0.24}, "easiest_top_over_the_lowest_state_in_the_perfect_crystal_eV": {"r²SCAN": 1.29, "PBEsol": 1.4, "RPBE": 1.22}, "easiest_direction_less_the_perfect_crystal_eV": {"r²SCAN": 0.08, "PBEsol": 0.08, "RPBE": 0.08}, "agreement": "The methods agree on the sign. In r²SCAN, PBEsol and RPBE the migration barrier is higher along the boundary. They span 0.00 eV, or 0% of the largest.", "with_the_segregation_energy_counted": {"about": "That difference plus the segregation energy is the change in the activation energy of the flux that this defect carries, while it's dilute and in equilibrium with the perfect crystal. A strongly bound one soon fills its sites, and then gains less. Another defect may carry more.", "easiest_direction_less_the_perfect_crystal_eV": {"r²SCAN": -0.19, "PBEsol": -0.18, "RPBE": -0.16}, "agreement": "The methods agree on the sign. In r²SCAN, PBEsol and RPBE that flux has a lower activation energy along the boundary. They span 0.03 eV, or 16% of the largest."}, "log10_rates": {"about": "The common logarithm of (kT/h) exp(−E/kT), per second, with that migration barrier as E. The prefactor is assumed, and entropies and correlation are left out, so it may be off by a few powers of ten. It's for a defect that is already there.", "at_100_C": {"easiest direction": {"r²SCAN": -8.2, "PBEsol": -9.4, "RPBE": -6.8, "spread": 2.6}, "perfect crystal": {"r²SCAN": -7.1, "PBEsol": -8.3, "RPBE": -5.7, "spread": 2.6}}, "at_400_C": {"easiest direction": {"r²SCAN": 1.5, "PBEsol": 0.8, "RPBE": 2.2, "spread": 1.4}, "perfect crystal": {"r²SCAN": 2.1, "PBEsol": 1.4, "RPBE": 2.8, "spread": 1.4}}}}, "structures": {"of": "Sb in place of Si, with one Si vacancy, at the boundary, relaxed in r²SCAN", "cell_A": [[5.111, 6.4961, 0.0], [-5.111, 6.4961, 0.0], [0.0, 0.0, 28.746]], "boundary_at_z_A": 14.37, "symbols": "Ni Ni Ni Ni Ni Ni Ni Ni Si Si Si Si Si Si Si Si Si Si Si Si Si Si Si Si Ni Ni Ni Ni Ni Ni Ni Ni Ni Ni Ni Ni Ni Ni Ni Ni Ni Ni Ni Ni Ni Ni Ni Ni Ni Ni Ni Ni Ni Ni Ni Ni Ni Ni Ni Ni Ni Ni Ni Ni Ni Ni Ni Ni Ni Ni Ni Ni Ni Ni Ni Ni Ni Ni Ni Ni Ni Ni Ni Ni Ni Ni Ni Ni Ni Ni Ni Ni Ni Ni Ni Ni Si Si Si Si Si Si Si Si Si Si Si Si Si Si Si Si Si Si Si Si Si Si Si Si Si Si Si Si Si Si Si Si Si Si Si Si Si Si Si Si Si Si Si Si Si Si Si Si Si Si Si Si Si Si Si Si Si Si Si Si Si Si Sb", "lowest_form_A": [[1.28, 5.98, 0.0], [3.83, 2.73, 0.0], [3.83, 5.33, 0.0], [1.28, 2.09, 0.0], [1.28, 12.48, 0.0], [3.83, 9.23, 0.0], [3.83, 11.83, 0.0], [1.28, 8.58, 0.0], [4.71, 0.76, 0.95], [0.4, 4.01, 0.95], [2.26, 5.54, 1.96], [2.85, 2.29, 1.96], [4.82, 2.29, 26.79], [0.29, 5.54, 26.79], [2.96, 0.76, 27.8], [2.15, 4.01, 27.8], [4.71, 7.26, 0.95], [0.4, 10.51, 0.95], [2.26, 12.04, 1.96], [2.85, 8.79, 1.96], [4.82, 8.79, 26.79], [0.29, 12.04, 26.79], [2.96, 7.26, 27.8], [2.15, 10.51, 27.8], [1.22, 0.97, 2.68], [3.9, 4.22, 2.68], [3.8, 0.42, 3.07], [1.32, 3.67, 3.07], [3.88, 5.96, 5.58], [1.25, 2.72, 5.59], [3.8, 2.14, 5.93], [1.32, 5.38, 5.92], [1.25, 4.41, 8.44], [3.88, 1.16, 8.48], [1.35, 0.59, 8.77], [3.81, 3.83, 8.8], [1.26, 6.14, 11.11], [3.87, 2.82, 11.28], [3.82, 5.52, 11.48], [1.39, 2.26, 11.7], [3.83, 0.45, 14.32], [1.23, 3.62, 14.43], [1.26, 1.1, 14.33], [3.86, 4.3, 14.56], [3.88, 5.46, 17.06], [1.21, 2.21, 17.08], [1.29, 6.01, 17.44], [3.78, 2.76, 17.44], [1.22, 0.51, 19.98], [3.85, 3.76, 19.97], [1.31, 4.34, 20.31], [3.78, 1.1, 20.31], [3.86, 2.08, 22.83], [1.23, 5.33, 22.83], [3.79, 5.92, 23.16], [1.3, 2.67, 23.16], [3.87, 0.41, 25.68], [1.24, 3.66, 25.68], [1.33, 0.96, 26.06], [3.77, 4.21, 26.06], [1.22, 7.46, 2.68], [3.9, 10.71, 2.68], [3.8, 6.92, 3.07], [1.32, 10.16, 3.07], [3.88, 12.46, 5.59], [1.24, 9.21, 5.58], [3.8, 8.63, 5.92], [1.33, 11.87, 5.93], [1.27, 10.91, 8.46], [3.9, 7.68, 8.41], [1.31, 7.07, 8.73], [3.82, 10.3, 8.78], [1.22, 12.55, 11.29], [3.9, 9.3, 11.3], [3.81, 12.05, 11.71], [1.35, 8.8, 11.7], [3.86, 7.01, 14.4], [1.26, 10.22, 14.36], [1.29, 7.66, 14.49], [3.74, 10.86, 14.54], [3.85, 11.94, 17.11], [1.2, 8.7, 17.1], [1.3, 12.51, 17.46], [3.78, 9.26, 17.48], [1.23, 7.0, 19.97], [3.86, 10.25, 19.98], [1.3, 10.84, 20.32], [3.78, 7.59, 20.3], [3.86, 8.58, 22.82], [1.23, 11.83, 22.83], [3.79, 12.42, 23.16], [1.3, 9.17, 23.16], [3.87, 6.91, 25.68], [1.24, 10.15, 25.68], [1.34, 7.46, 26.06], [3.77, 10.7, 26.06], [0.35, 5.6, 3.84], [4.76, 2.35, 3.84], [2.93, 4.01, 4.79], [2.2, 0.77, 4.79], [4.77, 4.08, 6.72], [0.38, 0.83, 6.69], [2.93, 5.72, 7.66], [2.21, 2.47, 7.68], [4.78, 5.8, 9.49], [0.38, 2.52, 9.64], [2.15, 4.12, 10.54], [2.9, 0.88, 10.56], [4.86, 0.94, 12.38], [2.95, 2.45, 13.42], [0.31, 5.65, 15.36], [4.71, 2.38, 15.34], [2.82, 0.86, 16.3], [2.22, 4.13, 16.35], [4.74, 0.83, 18.23], [0.34, 4.08, 18.23], [2.18, 2.45, 19.17], [2.91, 5.7, 19.16], [0.35, 2.4, 21.08], [4.73, 5.64, 21.08], [2.18, 0.78, 22.06], [2.91, 4.03, 22.05], [0.36, 0.72, 23.96], [4.74, 3.97, 23.96], [2.9, 2.34, 24.91], [2.21, 5.59, 24.91], [0.35, 12.1, 3.84], [4.77, 8.85, 3.84], [2.93, 10.51, 4.79], [2.19, 7.26, 4.79], [4.76, 10.57, 6.7], [0.36, 7.33, 6.69], [2.95, 12.2, 7.68], [2.19, 8.96, 7.65], [4.73, 12.24, 9.6], [0.4, 9.02, 9.6], [2.26, 10.66, 10.56], [2.92, 7.46, 10.47], [0.24, 10.69, 12.42], [4.82, 7.46, 12.39], [2.17, 12.16, 13.39], [3.0, 9.01, 13.42], [0.41, 12.2, 15.33], [4.68, 8.92, 15.36], [2.84, 7.4, 16.36], [2.22, 10.62, 16.36], [4.75, 7.33, 18.22], [0.32, 10.58, 18.23], [2.17, 8.95, 19.19], [2.9, 12.2, 19.2], [0.35, 8.89, 21.09], [4.74, 12.14, 21.08], [2.18, 7.28, 22.05], [2.91, 10.53, 22.06], [0.36, 7.22, 23.96], [4.74, 10.47, 23.96], [2.9, 8.83, 24.91], [2.2, 12.08, 24.91], [2.09, 5.61, 13.31]], "top_of_the_easiest_route_A": [[1.28, 5.98, 0.0], [3.83, 2.73, 0.0], [3.83, 5.33, 0.0], [1.28, 2.09, 0.0], [1.28, 12.48, 0.0], [3.83, 9.23, 0.0], [3.83, 11.83, 0.0], [1.28, 8.58, 0.0], [4.71, 0.76, 0.95], [0.4, 4.01, 0.95], [2.26, 5.54, 1.96], [2.85, 2.29, 1.96], [4.82, 2.29, 26.79], [0.29, 5.54, 26.79], [2.96, 0.76, 27.8], [2.15, 4.01, 27.8], [4.71, 7.26, 0.95], [0.4, 10.51, 0.95], [2.26, 12.04, 1.96], [2.85, 8.79, 1.96], [4.82, 8.79, 26.79], [0.29, 12.04, 26.79], [2.96, 7.26, 27.8], [2.15, 10.51, 27.8], [1.22, 0.96, 2.67], [3.89, 4.21, 2.68], [3.8, 0.41, 3.07], [1.32, 3.66, 3.06], [3.87, 5.92, 5.57], [1.24, 2.67, 5.56], [3.79, 2.08, 5.9], [1.32, 5.33, 5.91], [1.24, 4.34, 8.47], [3.85, 1.08, 8.38], [1.34, 0.49, 8.72], [3.8, 3.73, 8.72], [1.2, 5.89, 11.07], [3.9, 2.71, 11.24], [3.93, 5.35, 11.55], [1.31, 2.2, 11.68], [3.83, 0.59, 14.27], [1.21, 3.74, 14.37], [1.28, 1.16, 14.38], [3.82, 4.36, 14.54], [3.89, 5.54, 17.07], [1.22, 2.29, 17.08], [1.29, 6.11, 17.42], [3.76, 2.84, 17.49], [1.22, 0.57, 20.0], [3.86, 3.82, 19.99], [1.32, 4.4, 20.32], [3.78, 1.17, 20.34], [3.87, 2.12, 22.84], [1.23, 5.37, 22.84], [3.79, 5.95, 23.18], [1.31, 2.7, 23.18], [3.87, 0.42, 25.68], [1.24, 3.67, 25.68], [1.34, 0.97, 26.07], [3.77, 4.21, 26.07], [1.22, 7.46, 2.68], [3.9, 10.71, 2.68], [3.79, 6.91, 3.07], [1.32, 10.16, 3.07], [3.88, 12.41, 5.58], [1.25, 9.16, 5.57], [3.81, 8.57, 5.9], [1.33, 11.82, 5.88], [1.25, 10.81, 8.36], [3.91, 7.55, 8.4], [1.3, 7.0, 8.77], [3.79, 10.21, 8.76], [1.28, 12.52, 11.23], [3.86, 9.15, 11.25], [3.67, 11.92, 11.63], [1.42, 8.51, 11.37], [3.9, 7.1, 14.46], [1.28, 10.29, 14.46], [1.28, 7.71, 14.7], [3.81, 10.91, 14.2], [3.87, 12.03, 17.19], [1.21, 8.79, 17.12], [1.32, 12.59, 17.47], [3.8, 9.36, 17.5], [1.24, 7.07, 19.98], [3.87, 10.32, 19.99], [1.3, 10.9, 20.34], [3.79, 7.65, 20.32], [3.87, 8.62, 22.83], [1.23, 11.86, 22.84], [3.79, 12.45, 23.18], [1.31, 9.2, 23.17], [3.87, 6.91, 25.68], [1.24, 10.16, 25.68], [1.34, 7.46, 26.07], [3.77, 10.71, 26.07], [0.35, 5.58, 3.83], [4.77, 2.34, 3.83], [2.92, 3.97, 4.78], [2.19, 0.72, 4.77], [4.76, 4.03, 6.66], [0.38, 0.77, 6.66], [2.91, 5.63, 7.66], [2.17, 2.4, 7.64], [4.83, 5.63, 9.53], [0.37, 2.41, 9.57], [2.26, 4.01, 10.51], [2.92, 0.83, 10.51], [0.2, 4.12, 12.32], [5.21, 2.48, 13.05], [2.86, 2.52, 13.37], [0.23, 5.71, 15.36], [4.68, 2.47, 15.46], [2.82, 0.92, 16.27], [2.23, 4.22, 16.33], [4.74, 0.92, 18.26], [0.37, 4.17, 18.24], [2.17, 2.51, 19.19], [2.91, 5.76, 19.16], [0.35, 2.46, 21.1], [4.73, 5.7, 21.1], [2.19, 0.82, 22.07], [2.91, 4.06, 22.07], [0.36, 0.75, 23.97], [4.74, 4.0, 23.97], [2.9, 2.35, 24.92], [2.21, 5.6, 24.92], [0.34, 12.08, 3.82], [4.77, 8.83, 3.82], [2.94, 10.46, 4.78], [2.19, 7.21, 4.78], [4.77, 10.51, 6.7], [0.37, 7.28, 6.69], [2.93, 12.11, 7.64], [2.21, 8.85, 7.64], [4.66, 12.2, 9.56], [0.34, 8.94, 9.5], [2.16, 10.53, 10.53], [2.99, 7.16, 10.46], [4.86, 7.27, 12.41], [2.09, 12.2, 13.35], [2.85, 8.96, 13.34], [0.43, 12.23, 15.33], [4.68, 9.05, 15.34], [2.9, 7.5, 16.43], [2.28, 10.71, 16.38], [4.77, 7.41, 18.25], [0.33, 10.67, 18.25], [2.18, 9.02, 19.2], [2.9, 12.27, 19.24], [0.36, 8.95, 21.1], [4.75, 12.21, 21.1], [2.19, 7.32, 22.06], [2.92, 10.57, 22.06], [0.37, 7.25, 23.97], [4.74, 10.5, 23.97], [2.9, 8.84, 24.91], [2.21, 12.09, 24.92], [2.15, 5.85, 13.3]]}, "run_times": ["search for forms and paths on the learned potential PET-MAD (159 atoms): 3,307 s on 16 vCPUs (Intel Xeon).", "r²SCAN relaxations of forms, paths and saddles in the DFT code, 20 runs (159 atoms): 11 to 116 s each on one H100.", "force constants on the learned potential PET-MAD, from which DFT's optimiser starts, 16 runs (159 atoms): 62 to 193 s each on 8 vCPUs (AMD EPYC, Intel Xeon).", "search for forms and paths on the learned potential PET-MAD, 11 runs (95 to 159 atoms): 2 to 2,196 s each on 8 vCPUs (AMD EPYC, Intel Xeon).", "r²SCAN single point, with a search for lower electronic states, in the DFT code, 10 runs (159 atoms): 44 to 72 s each on one H100.", "PBEsol stresses of the perfect crystal, for its lattice, in the DFT code (8 atoms): 54 s on 16 vCPUs (AMD EPYC).", "PBEsol single point, with a search for lower electronic states, in the DFT code, 3 runs (159 atoms): 22 to 25 s each on one H100.", "RPBE stresses of the perfect crystal, for its lattice, in the DFT code (8 atoms): 49 s on 16 vCPUs (AMD EPYC).", "RPBE single point, with a search for lower electronic states, in the DFT code, 4 runs (159 to 160 atoms): 20 to 27 s each on one H100.", "r²SCAN single point, with a search for lower electronic states, in the DFT code (160 atoms): 42 s on one H200.", "PBEsol single point, with a search for lower electronic states, in the DFT code (160 atoms): 29 s on one H200.", "r²SCAN relaxations of forms, paths and saddles in the DFT code, 9 runs (95 atoms): 159 to 625 s each on 8 vCPUs (AMD EPYC, AMD EPYC 9755).", "r²SCAN single point, with a search for lower electronic states, in the DFT code, 6 runs (95 to 96 atoms): 413 to 696 s each on 8 vCPUs (AMD EPYC, AMD EPYC 9755).", "PBEsol single point, with a search for lower electronic states, in the DFT code, 3 runs (95 to 96 atoms): 172 to 284 s each on 8 vCPUs (AMD EPYC, AMD EPYC 9755).", "RPBE single point, with a search for lower electronic states, in the DFT code, 3 runs (95 to 96 atoms): 156 to 269 s each on 8 vCPUs (AMD EPYC, AMD EPYC 9755)."]}